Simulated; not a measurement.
{"step": "IrCl3* + B* → IrCl2* + BCl*", "face": "Ir(111)", "method": "r²SCAN+rVV10 single points in two plane-wave PAW programs, our DFT code and VASP 6.6.1 (at 600 eV, mostly on its GW or hard potentials, with real-space projectors and from a rough start in RPBE), on a saddle and the minima on its two sides, as rev-vdW-DF2 made them from a learned potential's path. They share the slab of 96 atoms, the k-mesh and the smearing. Both values are without spin, so that they can be compared. rev-vdW-DF2 found no moment at the saddle, though r²SCAN may have a lower, magnetic state. The minima needn't be the lowest states of the reactants and products, and a star marks what is adsorbed. This tests the programs, and says nothing of the functional's own error.", "bonded": {"before": "Ir to 2 Ir; Cl to 1 Ir (×2); B to 3 Ir", "top": "Ir to 3 Ir; Cl to 1 Ir (×2); B to 3 Ir", "after": "Ir to 3 Ir; Cl to 1 Ir (×2); B to 3 Ir"}, "top_above_the_minimum_before_it_eV": {"our DFT code": 0.605, "VASP": 0.607, "difference": "0.002 eV, 0.3% of their mean size"}, "top_above_the_minimum_after_it_eV": {"our DFT code": 1.342, "VASP": 1.344, "difference": "0.002 eV, 0.1% of their mean size"}, "run_times": ["r²SCAN+rVV10 single point on a slab in our DFT code, with a search for lower electronic states, 3 runs (101 atoms): 356 to 1,517 s each on 16 vCPUs (AMD EPYC, Intel Xeon)."]}